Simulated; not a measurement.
{"formula": "K2GeO2", "space_group": "P-1", "property": "band gap", "method": {"name": "HSE06, without phonons or spin–orbit coupling, but for the values that name the coupling", "program": "dft", "known_error": "In our tests on 31 oxides and halides of Zn, Cd, Ga, In, Ge, Sn or Sb, HSE06's gap was nearly always narrower than the measured one, by 0.55 eV on average."}, "notes": ["Coordinates of k are in the reciprocal axes of the conventional cell."], "structure": {"cell": {"a": 6.84, "b": 7.122, "c": 9.791, "alpha": 74.93, "beta": 72.36, "gamma": 61.99}, "sites": [["K", "2i", 0.0044, 0.2414, 0.0243], ["K", "2i", 0.025, 0.5316, 0.6802], ["K", "2i", 0.4598, 0.4252, 0.3663], ["K", "2i", 0.486, 0.9588, 0.2943], ["Ge", "2i", 0.0621, 0.0485, 0.6083], ["Ge", "2i", 0.4846, 0.6894, 0.0351], ["O", "2i", 0.1863, 0.8219, 0.4883], ["O", "2i", 0.2161, 0.2063, 0.5175], ["O", "2i", 0.3109, 0.398, 0.8555], ["O", "2i", 0.346, 0.4889, 0.1154]], "relaxed_in": "r²SCAN", "starting_structure": "a guess, made by putting other elements into another crystal's structure, and relaxing or resizing it with learned potentials"}, "values": {"band_gap_eV": 2.71, "gap_type": "direct", "valence_top_at": "zone-boundary point k = (0.5, 0, 0.5)", "conduction_bottom_at": "zone-boundary point k = (0.5, 0, 0.5)", "least_direct_gap_eV": 2.71, "band_gap_with_spin_orbit_eV": 2.71}, "ground_state": {"method": "r²SCAN", "program": "dft", "energy_above_hull_meV_per_atom": 51, "band_gap_eV": 2.13, "magnetic_order": "none"}, "notes_on_the_results": {"notes": ["Spin–orbit coupling doesn't change the gap in r²SCAN on this structure, and so is taken not to change HSE06's."]}, "run_times": {"this_property": ["HSE06 single point (20 atoms, 32 k-points): 22 s on 32 vCPUs (Intel Xeon).", "r²SCAN+SOC single point with band energies (20 atoms, 32 k-points, with a search for the band edges over many further k-points): 31 s on 16 vCPUs (Intel Xeon).", "Together these used 20 vCPU-minutes.", "Of these, the runs added for a study of the band edges with spin–orbit coupling (methods run: r²SCAN+SOC) used 8.3 vCPU-minutes.", "A calculation may also rest on runs that weren't added for it."]}}